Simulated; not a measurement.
{"formula": "Ra3Y2Cu2PtO10", "space_group": "C2/m", "property": "magnetic ground state among collinear orders", "method": {"name": "r²SCAN", "program": "dft", "known_error": "On insulators without a U in our tests, it told rightly whether a magnet has a net moment or is an antiferromagnet in 124 of 135, missed measured ordered moments by 0.4 μB on average, and gave an order to 9 of 22 that really have none."}, "notes": ["The moments are spins alone, and a site's is that within a sphere whose radius is about 0.4 of its atom's shortest bond.", "A label such as O2 counts that element's sites, in the structure's order.", "The values with spin–orbit coupling rest on a further run, with no atom moved and the spins started along c. All the others leave it out.", "Nearly all the compounds of Ra from which the hull is built are copies of like elements' compounds, so a missing competing phase is likelier than usual."], "caution": "Some of these results are doubtful; see the notes after them.", "values": {"magnetic_order": "antiferromagnetic", "kind_of_order_is_decided_in_this_method": true, "net_moment_μB_per_formula_unit": 0.0, "site_moments_μB": {"Cu": [0.61, -0.61], "O2": [0.09, -0.09], "O3": [0.1, -0.1]}, "with_spin_orbit": {"sizes_of_spin_moments_μB": {"Cu": 0.61}}, "without_it_on_the_same_k_points": {"sizes_of_spin_moments_μB": {"Cu": 0.61}}, "list_of_orders": [{"order": "the ground state's order (spins opposed in all of the Cu–Cu pairs at 3.28 Å, all at 5.50 Å and half at 5.92 Å)", "energy_meV_per_magnetic_atom": -4.3}, {"order": "spins opposed in all of the Cu–Cu pairs at 3.28 Å, all at 5.50 Å and 3/4 at 5.92 Å", "energy_meV_per_magnetic_atom": -3.2}, {"order": "spins opposed in all of the Cu–Cu pairs at 3.28 Å, none at 5.50 Å and none at 5.92 Å", "energy_meV_per_magnetic_atom": -3.0}, {"order": "spins opposed in none of the Cu–Cu pairs at 3.28 Å, all at 5.50 Å and none at 5.92 Å", "energy_meV_per_magnetic_atom": -3.0}, {"order": "parallel spins", "energy_meV_per_magnetic_atom": 0}]}, "structure": {"cell": {"a": 12.655, "b": 5.926, "c": 7.431, "beta": 105.31}, "sites": [["Ra", "2a", 0, 0, 0], ["Ra", "4i", 0.1527, 0, 0.5382], ["Y", "4i", 0.3109, 0, 0.1251], ["Cu", "4i", 0.4086, 0, 0.7975], ["Pt", "2d", 0, 0.5, 0.5], ["O", "4i", 0.3356, 0, 0.4478], ["O", "8j", 0.0159, 0.2869, 0.7196], ["O", "8j", 0.1852, 0.2739, 0.1291]], "relaxed_in": "r²SCAN", "starting_structure": "a guess, made by putting other elements into another crystal's structure, with its cell estimated from like compounds, by learned potentials and a fit to DFT's volumes"}, "ground_state": {"method": "r²SCAN", "program": "dft", "energy_above_hull_meV_per_atom": 0}, "notes_on_the_results": {"notes": ["By their coarse meshes of k-points, the list's energies can be several meV off.", "Spins are opposed in all of the Cu–Cu pairs at 3.28 Å. The spins form alternating (001) layers, 2.9 to 4.3 Å apart.", "This is the lowest state found from 13 collinear starts. The list's distances and energies, per Cu, are from rougher runs with fewer k-points, on the structure relaxed from parallel spins. With the full k-points, and relaxed only where that promised a gain, this state lies 4.3 meV per Cu below parallel spins. Relaxing this order promised next to no gain, so its structure is the one to which the parallel start relaxed. The list leaves out further states, from −2.2 up.", "Without a U, the gap in r²SCAN of a compound with moments on an open d shell can be several times too narrow."]}}